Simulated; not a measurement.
{"material": "P6₃/mmc RhTe(10-10) on I-42d MgSiAs₂(101)", "family": "metals on semiconductors and insulators", "design": {"substrate": "MgSiAs2", "film": "RhTe", "fit": 1}, "method": "One abrupt interface between two stoichiometric slabs in vacuum, at 0 K, with the film strained to the substrate. Indices are on the axes of each space group's standard setting. Each crystal was relaxed beforehand in r²SCAN+rVV10 in VASP. The learned potential PET-MAD ranked its faces and endings, and with D3 chose the arrangement, and but for magnetic metals and some other magnets set the film's thinning and inner displacements and each slab's far face, which DFT holds as they are. r²SCAN+rVV10 in our DFT code (PAW, 480 eV, dipole correction) relaxed up to 6 Å on each side of the interface, and the same atoms of each slab alone, for up to three pairs of endings. The values are those of the pair with the highest work of separation less the cost of its two cuts, which is the potential's less what the bare slabs gain in DFT. Band edges are those of the unstrained bulk crystals in HSE06, plus any spin–orbit shift from r²SCAN in VASP, lined up by the atoms' potentials in each slab's middle, and followed to the interface along any field there.", "check_against_measurements": {"summary": "The barriers were compared with published measurements on 249 pairs, whatever face was measured and with a pair's two barriers related by its measured gap, and were 0.45 eV off for electrons and 0.53 for holes (root mean square), with the largest misses on wide gaps. Their differences between two substrates under one metal beat predicting none, though for electrons only narrowly without the gaps of over 5 eV, but those between two metals on one substrate didn't: they were 0.44 eV off against 0.38, though 70% of those measured at 0.2 eV or more had the right sign. The works were compared with those of 62 pairs, mostly from liquid drops on ceramics or glass and then raised by 28% (the median by which the solid metals' calculated surface energies exceed their liquids' measured surface tensions), and were 0.76 J/m² too high on average, most of all on nitrides, SiC and diamond, and their differences were worse than predicting none (1.04 against 0.54 J/m²). The dipole is unchecked. Where two metals' barriers were calculated to differ by 0.65 eV or more, the measured difference was typically a third of that, so a ranking of metals is the calculation's, and may not hold in real contacts. The 25 electron barriers that were calculated at 0.6 eV or less, with 1.5 eV or more for holes, were 0.5 eV too low on average. About a fifth of the library was added after this comparison: most of its magnets, ordered alloys and semimetals, every crystal of over 24 atoms, and those with Pr, Nd or a noble gas. Eleven electron barriers with those metals, seven of them Cr's, were then 0.77 eV off, or 0.43 without Cr on BN, which was 2.2 eV too low. Three more were stopped unfinished.", "properties": {"electron barrier": {"bar": "missed, with an error in a change of substrate of 0.63 eV, against a bar of 0.40 and 1.31 for predicting no change", "least_change_taken_as_resolved": "0.65 eV"}, "hole barrier": {"bar": "missed, with an error in a change of substrate of 0.80 eV, against a bar of 0.40 and 1.71 for predicting no change", "least_change_taken_as_resolved": "0.8 eV"}}, "failed": {"a barrier's change between two metals on one substrate": "an error of 0.44 eV, against a bar of 0.40 and 0.38 for predicting no change", "work of separation": "an error in a change of 1.04 J/m², against a bar of 0.45 and 0.54 for predicting no change"}}, "known_limit": "Against measurements of liquid metals on crystals with a gap, this method's works of separation did worse than predicting no change. They are those of ideal, clean faces, and can be many times the measured ones, above all on diamond, SiC and nitrides. Our DFT code often warns that a k-mesh, which is shifted off Γ, lacks the crystal's symmetry. For 107 bulk crystals with that warning, the HSE06 gaps were within 0.1 eV of VASP's. Its effect on the slabs is untested.", "warnings": ["Nothing tests how far the two crystals would react in time, or whether this interface could be grown. Other faces, endings or oxygen contents can give very different values."], "caution": "Some of these results are doubtful; see the notes after them.", "substrate": {"formula": "MgSiAs2", "space_group": "I-42d", "lattice_lengths_A": [5.901, 5.901, 10.67], "face": "(101)", "cells_in_the_ending": 2, "outer_planes_before_relaxing": "Mg, As at 0.6 Å, Mg at 1.3 Å, As₂ at 2.1 Å", "on_the_relaxed_bare_face": "each element's outermost atom lies at a depth of 0.0 Å for As, 0.6 Å for Mg and 2.1 Å for Si", "hse06_gap_eV": 1.76, "r2scan_rvv10_gap_without_spin_orbit_coupling_eV": 1.47, "spin_orbit_coupling_included": true, "bare_ionisation_energy_eV": 5.25, "bare_electron_affinity_eV": 3.5}, "film": {"formula": "RhTe", "space_group": "P6_3/mmc", "lattice_lengths_A": [4.006, 4.006, 5.693], "face": "(10-10)", "cells_in_the_ending": 1, "outer_planes_before_relaxing": "Te, Rh₂ at 1.2 Å, Te at 2.3 Å", "on_the_relaxed_bare_face": "each element's outermost atom lies at a depth of 0.0 Å for Te and 1.2 Å for Rh", "note": "The lattice lengths are the unstrained crystal's, and the bare levels the strained film's.", "bare_work_function_eV": 4.8}, "fit": "3 cells of RhTe(10-10) on 2 of MgSiAs₂(101), with [0001] along [010], in 71.9 Å² and 128 atoms; the film is strained by +3.6% and +1.5% in the plane and −2.7% along its normal", "values": {"electron_barrier_eV": 0.79, "hole_barrier_eV": 0.97, "work_of_separation_J_per_m2": 0.96, "shortest_distance_across_A": 2.5, "interface_dipole_eV": 0.52}, "standard_errors": {}, "definitions": {"electron_barrier_eV": "The substrate's conduction edge less the Fermi level.", "hole_barrier_eV": "The Fermi level less the substrate's valence edge.", "work_of_separation_J_per_m2": "The energy to part the interface into two relaxed slabs, with the film still strained.", "shortest_distance_across_A": "The shortest distance between an atom of the substrate and one of the film.", "interface_dipole_eV": "How far joining raises the film's levels against the substrate's, from where a common vacuum level puts them."}, "search": ["the learned potential PET-MAD, with D3's dispersion, relaxed 32 placings of 2 pairs of endings, and has a work of separation of 0.98 J/m² for this one", "MgSiAs₂(101) is made neutral by a partly filled outer plane, and ends, before relaxing and in 2 cells of its face, in Mg, As at 0.6 Å, Mg at 1.3 Å, As₂ at 2.1 Å", "RhTe ends, before relaxing and in one cell of its face, in Te, Rh₂ at 1.2 Å, Te at 2.3 Å"], "other_endings": ["in the same DFT with MgSiAs₂ ending in As, Mg₂ at 0.6 Å, As₂ at 1.5 Å, Si₂ at 1.9 Å, which ranks 0.09 J/m² behind: electron barrier 0.77 eV, hole barrier 0.99 eV, dipole +0.52 eV and work of separation 0.96 J/m², with a bare ionisation energy of 5.28 eV for MgSiAs₂ and Rh–As nearest across (its joined cell's furthest atom, of Mg, moved 1.62 Å; less sure, for a rearranged joined cell and a rearranged bare slab)"], "bonding": "shortest distance across 2.50 Å (Rh–As, the film's atom first); contacts within 1.17 times their covalent radii and 0.7 Å of both atoms' shortest: Rh–As 2.8 per nm² at 2.50–2.66 Å, Rh–Mg 2.8 per nm² at 2.66–2.72 Å, Te–Si 1.4 per nm² at 2.69 Å, Te–As 1.4 per nm² at 2.71 Å, Te–Mg 1.4 per nm² at 2.76 Å", "structure": {"cell_A": [[5.901, 0.0, 0.0], [0.0, 12.193, 0.0], [0.0, 0.0, 53.76]], "symbols": "Mg As Mg As As Si Si As As Si Si As As Mg Mg As As Mg Mg As As Si Si As As Si Si As As Mg Mg As As Mg Mg As As Si Si As As Si Si As As Mg Mg As As Mg Mg As As Si Si As As Si Si As As Mg Mg As As Mg Mg As As Si Si As As Si Si As As Mg As Mg Te Rh Rh Te Te Rh Rh Te Te Rh Rh Te Te Rh Rh Te Te Rh Rh Te Te Rh Rh Te Te Rh Rh Te Te Rh Rh Te Te Rh Rh Te Te Rh Rh Te Te Rh Rh Te Te Rh Rh Te", "substrate_atoms": 80, "positions_from_the_learned_potential_A": [[0.7, 9.88, 8.28], [1.97, 11.89, 7.44], [0.47, 1.37, 8.72], [4.25, 9.48, 9.22], [1.63, 3.75, 9.03], [2.98, 11.47, 9.48], [0.31, 5.35, 10.05], [1.26, 7.45, 9.98], [4.25, 1.16, 10.24], [5.79, 9.17, 10.96], [3.0, 3.05, 10.84], [1.5, 10.92, 11.32], [4.38, 4.93, 11.35], [0.04, 0.71, 12.2], [2.86, 6.97, 12.06], [4.6, 8.71, 12.89], [1.71, 2.65, 12.8], [2.95, 10.63, 13.47], [0.0, 4.53, 13.47], [4.43, 0.42, 14.3], [1.48, 6.52, 14.3], [2.95, 2.2, 14.76], [0.0, 8.29, 14.76], [1.26, 10.17, 15.41], [4.21, 4.08, 15.41], [0.0, 12.06, 16.05], [2.95, 5.96, 16.05], [1.48, 1.64, 16.51], [4.43, 7.74, 16.51], [0.0, 3.63, 17.34], [2.95, 9.72, 17.34], [4.64, 11.6, 17.99], [1.69, 5.51, 17.99], [2.95, 1.29, 18.63], [0.0, 7.39, 18.63], [4.43, 3.28, 19.46], [1.48, 9.37, 19.46], [2.95, 5.05, 19.92], [0.0, 11.15, 19.92], [1.26, 0.84, 20.57], [4.21, 6.93, 20.57], [0.0, 2.72, 21.21], [2.95, 8.82, 21.21], [1.48, 4.5, 21.67], [4.43, 10.59, 21.67], [0.0, 6.48, 22.51], [2.95, 0.38, 22.51], [4.64, 2.27, 23.15], [1.69, 8.36, 23.15], [2.95, 4.15, 23.8], [0.0, 10.24, 23.8], [4.43, 6.13, 24.63], [1.48, 0.03, 24.63], [2.95, 7.91, 25.09], [0.0, 1.81, 25.09], [1.26, 3.69, 25.73], [4.21, 9.79, 25.73], [0.0, 5.57, 26.38], [2.95, 11.67, 26.38], [1.48, 7.35, 26.84], [4.43, 1.26, 26.84], [0.0, 9.34, 27.67], [2.95, 3.24, 27.67], [4.69, 5.04, 28.38], [1.64, 11.28, 28.29], [3.0, 6.94, 28.83], [5.9, 0.98, 29.03], [4.32, 9.01, 29.66], [1.55, 2.92, 29.9], [2.96, 10.86, 30.18], [0.0, 4.61, 30.41], [1.27, 6.56, 30.73], [4.2, 0.5, 31.01], [5.89, 8.41, 31.29], [2.94, 2.39, 31.71], [1.14, 10.44, 31.65], [4.55, 4.09, 32.4], [3.28, 6.39, 32.41], [4.55, 8.53, 33.19], [4.64, 11.25, 33.11], [4.38, 3.87, 46.32], [2.98, 5.89, 45.13], [5.78, 5.9, 45.12], [1.43, 7.93, 44.26], [4.38, 5.9, 42.94], [2.9, 7.93, 41.94], [5.85, 7.93, 41.94], [1.43, 5.9, 40.81], [4.37, 3.87, 39.64], [2.86, 5.81, 38.51], [5.81, 5.9, 38.52], [1.5, 7.91, 37.45], [4.38, 5.85, 36.22], [2.8, 3.89, 35.38], [5.73, 3.84, 34.85], [1.35, 5.88, 34.25], [4.38, 7.93, 46.32], [2.98, 9.96, 45.13], [5.78, 9.97, 45.12], [1.43, 11.99, 44.26], [4.38, 9.96, 42.94], [2.9, 12.0, 41.94], [5.85, 12.0, 41.94], [1.43, 9.97, 40.81], [4.37, 7.94, 39.64], [2.92, 9.97, 38.56], [5.88, 10.02, 38.6], [1.51, 12.02, 37.51], [4.48, 10.04, 36.33], [2.99, 7.86, 35.15], [0.05, 8.04, 35.16], [1.61, 10.06, 34.28], [4.38, 11.99, 46.32], [2.98, 1.83, 45.13], [5.78, 1.84, 45.12], [1.43, 3.87, 44.26], [4.38, 1.84, 42.94], [2.9, 3.87, 41.94], [5.85, 3.87, 41.94], [1.43, 1.84, 40.81], [4.37, 12.0, 39.64], [2.88, 1.92, 38.49], [5.82, 1.8, 38.53], [1.24, 3.86, 37.4], [4.45, 1.87, 36.19], [3.07, 12.05, 35.18], [0.09, 11.98, 35.26], [1.63, 1.85, 33.97]], "relaxed_positions_A": [[0.7, 9.88, 8.28], [1.97, 11.89, 7.44], [0.47, 1.37, 8.72], [4.25, 9.48, 9.22], [1.63, 3.75, 9.03], [2.98, 11.47, 9.48], [0.31, 5.35, 10.05], [1.26, 7.45, 9.98], [4.25, 1.16, 10.24], [5.79, 9.17, 10.96], [3.0, 3.05, 10.84], [1.5, 10.92, 11.32], [4.38, 4.93, 11.35], [0.04, 0.71, 12.2], [2.86, 6.97, 12.06], [4.6, 8.71, 12.89], [1.71, 2.65, 12.8], [2.95, 10.63, 13.47], [0.0, 4.53, 13.47], [4.43, 0.42, 14.3], [1.48, 6.52, 14.3], [2.95, 2.2, 14.76], [0.0, 8.29, 14.76], [1.26, 10.17, 15.41], [4.21, 4.08, 15.41], [0.0, 12.06, 16.05], [2.95, 5.96, 16.05], [1.48, 1.64, 16.51], [4.43, 7.74, 16.51], [0.0, 3.63, 17.34], [2.95, 9.72, 17.34], [4.64, 11.6, 17.99], [1.69, 5.51, 17.99], [2.95, 1.29, 18.63], [0.0, 7.39, 18.63], [4.43, 3.28, 19.46], [1.48, 9.37, 19.46], [2.95, 5.05, 19.92], [0.0, 11.15, 19.92], [1.26, 0.84, 20.57], [4.21, 6.93, 20.57], [0.0, 2.72, 21.21], [2.95, 8.82, 21.21], [1.48, 4.5, 21.67], [4.43, 10.59, 21.67], [0.0, 6.48, 22.51], [2.95, 0.38, 22.51], [4.64, 2.27, 23.15], [1.69, 8.36, 23.15], [2.95, 4.15, 23.8], [0.0, 10.24, 23.8], [4.43, 6.13, 24.63], [1.48, 0.03, 24.63], [2.95, 7.91, 25.09], [0.0, 1.81, 25.09], [1.26, 3.69, 25.73], [4.21, 9.79, 25.73], [0.0, 5.57, 26.38], [2.95, 11.67, 26.38], [1.48, 7.35, 26.84], [4.43, 1.26, 26.84], [0.0, 9.34, 27.67], [2.95, 3.24, 27.67], [4.68, 5.05, 28.36], [1.65, 11.27, 28.29], [2.99, 6.94, 28.84], [5.89, 0.96, 29.04], [4.33, 9.0, 29.66], [1.54, 2.91, 29.86], [2.97, 10.84, 30.18], [0.0, 4.61, 30.37], [1.27, 6.57, 30.72], [4.21, 0.48, 31.03], [5.87, 8.41, 31.33], [2.95, 2.39, 31.67], [1.11, 10.46, 31.63], [4.6, 4.03, 32.33], [3.3, 6.29, 32.37], [4.5, 8.46, 33.22], [4.58, 11.24, 33.18], [4.4, 3.9, 46.38], [3.0, 5.93, 45.19], [5.8, 5.94, 45.19], [1.45, 7.96, 44.32], [4.4, 5.93, 43.0], [2.92, 7.97, 42.0], [5.87, 7.97, 42.0], [1.45, 5.94, 40.87], [4.39, 3.91, 39.7], [2.88, 5.85, 38.59], [5.83, 5.92, 38.6], [1.48, 7.96, 37.52], [4.4, 5.88, 36.32], [2.88, 3.91, 35.45], [5.85, 3.9, 35.17], [1.37, 5.92, 34.31], [4.4, 7.96, 46.38], [3.0, 9.99, 45.19], [5.8, 10.0, 45.19], [1.45, 12.03, 44.32], [4.4, 10.0, 43.0], [2.92, 12.03, 42.0], [5.87, 12.03, 42.0], [1.45, 10.0, 40.87], [4.39, 7.97, 39.7], [2.93, 10.0, 38.63], [5.88, 10.03, 38.64], [1.51, 12.05, 37.55], [4.45, 10.04, 36.38], [2.97, 7.85, 35.31], [-0.01, 8.0, 35.26], [1.58, 10.11, 34.28], [4.4, 12.03, 46.38], [3.0, 1.86, 45.19], [5.8, 1.87, 45.19], [1.45, 3.9, 44.32], [4.4, 1.87, 43.0], [2.92, 3.9, 42.0], [5.87, 3.9, 42.0], [1.45, 1.87, 40.87], [4.39, 12.03, 39.7], [2.91, 1.93, 38.54], [5.87, 1.85, 38.62], [1.32, 3.89, 37.49], [4.5, 1.86, 36.27], [3.06, 12.07, 35.27], [0.05, 11.97, 35.35], [1.7, 1.86, 33.99]], "largest_force_eV_per_A": 0.05}, "notes_on_the_results": {"warnings": ["MgSiAs₂'s bare levels, and so the dipole, are those of its partly filled plane, and may be far from a real surface's. So may the line-up, where the crystals hardly bond.", "The joined cell has rearranged, moving an atom of Mg in MgSiAs₂ by 2.3 Å, and another search could end elsewhere."]}, "run_times": ["structure search with the learned potential PET-MAD and D3 (128 atoms): 284 s on 16 vCPUs (Intel Xeon).", "r²SCAN+rVV10 potentials and edges of a bulk crystal in our DFT code (8 atoms): 14 s on 16 vCPUs (Intel Xeon).", "HSE06 band edges of a bulk crystal in our DFT code (8 atoms): 16 s on 16 vCPUs (AMD EPYC).", "r²SCAN+rVV10 relaxation of a slab in our DFT code, 5 runs (48 to 128 atoms): 103 to 798 s each on 16 vCPUs (Intel Xeon).", "r²SCAN+rVV10 single point of a slab in our DFT code, 5 runs (48 to 128 atoms): 98 to 923 s each on 16 vCPUs (AMD EPYC, Intel Xeon)."]}